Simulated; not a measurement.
{"reaction": "GeH4 + Al(CH3)2Cl → GeH3Cl + AlH(CH3)2", "what": "Exchange of ligands in the gas: H on Ge changes places with Cl on the Al of Al(CH3)2Cl.", "about": "One reaction of two uncharged molecules in the gas. The first is a precursor for atomic layer or chemical vapour deposition, a fragment of one or the product of its earlier exchanges, and the other a co-reactant, etchant, by-product or radical that it may meet. Such reactions run where doses overlap, and are only analogues of those on a surface. The reaction was listed by rule, so the same pair may react faster in another way, and its molecules may never have been made. Each is taken as a monomer, though some, such as BH3 and many of Al's, dimerise. Formulas show which atoms are joined, and no multiple bonds.", "method": {"program": "PySCF 2.15.1, in Gaussian basis sets with density fitting. Elements beyond Kr have scalar-relativistic core potentials, and lighter ones no relativity.", "search": "The learned potential OrbMol-v2 searched each molecule's shapes, conformers and spins. It sought the path from random guesses with the bonds half made, and by drawing the free molecules together, and followed each saddle down on both sides. Isomers of one complex are taken to interconvert freely.", "structures": "The lowest few forms of each molecule and the lowest path's saddles were relaxed in ωB97X-D3(BJ), in def2-TZVP with def2-SVP on C and H. So were that path's intermediates, and the reactants' complex and the deepest one where the potential binds them by over 34 kJ/mol, in one whole spin. That functional also gave the harmonic vibrations (by finite differences), the dipoles, the Mayer bond orders and the Hirshfeld charges, whose free atoms are spherical, spin-restricted Hartree–Fock ones.", "energies": "Single points on those structures in def2-TZVPD, with no counterpoise correction. ωB97M-V is the main method, and each molecule has the spin that is lowest in it. Open shells are unrestricted, and so is a singlet saddle, pair's complex or molecule with a partly filled d shell, where ωB97X-D3(BJ) finds that lower. Those states were tested for stability only in that functional, from which the others start. The d⁰ molecules of Cr, Ru and Os were tested too, unless a doubt says otherwise, but are taken as open shells only where all four functionals prefer that by 8 kJ/mol or more, since exact exchange favours it. Other singlet molecules are restricted and untested. r²SCAN has no exact exchange, and usually puts barriers too low. Spin–orbit coupling is left out, but for the levels of free O, OH and halogen atoms, which are from separate first-order PBE0 runs in our DFT code.", "CCSD(T)": "On restricted Hartree–Fock orbitals with a frozen core, in def2-TZVPP, plus MP2's change on going to def2-QZVPP. It isn't extrapolated to a complete basis. Transition metals' outer s and p shells, and the d shells of Ga to Br and In to I, are correlated in these valence bases with no counterpoise correction, which overbinds their saddles and complexes (by up to 26 kJ/mol, or 39%, in a few tests in MP2).", "thermal_terms": "Ideal gases at 1 bar, of rigid rotors with unscaled harmonic vibrations, each in one conformer. The entropy of modes under about 100 cm⁻¹ is damped by Grimme's formula. All the methods share these terms.", "rates": "Transition-state theory from the free reactants over each saddle, with Eckart's tunnelling. That is in series with their meeting, as hard spheres 5 Å across, and with the products' parting, by detailed balance with such a meeting (or for a single product, with its falling apart at kT/h). They're forward rates, in the limit of high pressure, with any complex in a steady state. An error of 10 kJ/mol changes one eightfold at 300 °C. The shared entropies' error can be tenfold too, and isn't in the spread."}, "known_errors": ["Against measurements on small molecules, ωB97M-V missed three of our five marks. Its reaction enthalpies are off by 7 kJ/mol on average (8%) in 27 cases with no transition metal, which passed, and by 20 (24%) in 14 with one, which missed. Its 16 rates of abstraction are off threefold on average, which passed. Its 12 other rates are off twentyfold, and their changes between like cases by 106%, which missed. The worst are its only two of transition metals: Ti(NMe2)4 with NH3 is ten million times too slow, for no known reason, and Fe(CO)4 with H2, which changes spin, 20,000 times too fast. Its 20 activation energies are off by 7 kJ/mol (42%), which missed. In that order CCSD(T), which lacks that Ti case, is off by 6%, 16%, elevenfold, eightfold and 21%. Four more cases have no calculated rate. Nearly all the rates are of silanes and germanes, and none is of Mo, W, Ru, Rh or Ir, nor of an exchange between centres, a silylation, an addition to an oxo or a transfer of O.", "In 47 random cases with a rate, most of them small, a separate search from other random starts gave one over ten times higher in 1 (2%), by 300,000 times, and over ten times lower in 2.", "DFT refines only the potential's lowest saddle for a stage, unless that fails. "], "molecules": {"GeH4": {"spin": "singlet", "reacting_bonds": ["Ge–H 1.53 Å, order 0.96"], "charges_e": ["Ge +0.24"], "dipole_D": 0.0, "symmetry_number": 12}, "Al(CH3)2Cl": {"spin": "singlet", "reacting_bonds": ["Al–Cl 2.11 Å, order 1.14"], "charges_e": ["Al +0.58"], "dipole_D": 2.18, "symmetry_number": 2}, "GeH3Cl": {"spin": "singlet", "reacting_bonds": ["Ge–Cl 2.15 Å, order 1.01"], "charges_e": ["Ge +0.33"], "dipole_D": 2.04, "symmetry_number": 3}, "AlH(CH3)2": {"spin": "singlet", "reacting_bonds": ["Al–H 1.59 Å, order 0.94"], "charges_e": ["Al +0.55"], "dipole_D": 0.75, "symmetry_number": 2}}, "reaction_enthalpy_at_298_K_kJ_mol": {"ωB97M-V": 106.9, "PW6B95-D3(BJ)": 105.9, "PBE0-D3(BJ)": 106.3, "r²SCAN-D4": 111.0, "CCSD(T)": 109.8, "range": "5.1 kJ/mol, 5% of their mean size", "signs": "agree"}, "of_which_zero_point_kJ_mol": -1.5, "reaction_entropy_at_298_K_J_mol_K": 14.5, "ωB97M-V_reaction_free_energy_at_1_bar_kJ_mol": {"100 °C": 101.4, "200 °C": 99.9, "300 °C": 98.2, "400 °C": 96.6}, "paths": [{"whole_spin": "singlet", "tries": 192, "path": "The lowest found. A lower one may exist.", "stages": [{"saddle_between": "the reactants' complex and the products' complex, by descents on the potential, whose saddle is like this one", "imaginary_mode_cm-1": "232i", "enthalpy_over_the_free_reactants_at_298_K_kJ_mol": {"ωB97M-V": 100.6, "PW6B95-D3(BJ)": 91.3, "PBE0-D3(BJ)": 88.5, "r²SCAN-D4": 91.9, "CCSD(T)": 105.9, "range": "17.4 kJ/mol, 18% of their mean size", "signs": "agree"}, "of_which_zero_point_kJ_mol": 5.5, "entropy_at_298_K_J_mol_K": -147.9, "parting": ["Ge–H 1.87 Å, order 0.38", "Al–Cl 2.30 Å, order 0.61"], "forming": ["Ge–Cl 2.42 Å, order 0.54", "Al–H 1.67 Å, order 0.52"], "other_bonds_between_the_two": ["Ge–Al 3.04 Å, order 0.17"], "charge_on_the_first_reactants_atoms_e": 0.05, "structure_Å": "Ge 0.00 0.00 0.00; H 1.22 0.42 1.36; H 1.27 -0.45 -0.74; H -0.58 -0.95 1.05; H -1.09 0.17 -1.08; Al 1.23 1.98 1.95; C 2.87 2.90 1.45; H 2.75 4.00 1.54; H 3.16 2.69 0.40; H 3.72 2.61 2.09; C 0.36 2.06 3.70; H 0.07 3.09 3.95; H 1.02 1.70 4.50; H -0.56 1.45 3.73; Cl -0.36 2.37 0.34"}], "lowest_complexes_found": [{"what": "the products' complex", "enthalpy_over_the_free_reactants_at_298_K_kJ_mol": {"ωB97M-V": 68.5, "PW6B95-D3(BJ)": 66.7, "PBE0-D3(BJ)": 67.0, "r²SCAN-D4": 72.6, "range": "5.9 kJ/mol, 9% of their mean size", "signs": "agree"}, "entropy_at_298_K_J_mol_K": -133.6, "parting": ["Ge–H 2.87 Å, order 0.05", "Al–Cl 2.53 Å, order 0.33"], "forming": ["Ge–Cl 2.20 Å, order 0.84", "Al–H 1.61 Å, order 0.89"], "charge_on_the_first_reactants_atoms_e": 0.08}]}], "rates": {"°C": [100, 200, 300, 400], "log10_rate_constant_cm3_per_molecule_and_s": {"ωB97M-V": [-28.2, -25.1, -23.0, -21.4], "PW6B95-D3(BJ)": [-26.9, -24.0, -22.1, -20.7], "PBE0-D3(BJ)": [-26.5, -23.7, -21.8, -20.5], "r²SCAN-D4": [-27.0, -24.1, -22.2, -20.8], "CCSD(T)": [-29.0, -25.6, -23.4, -21.9], "range": [2.5, 1.9, 1.6, 1.4]}, "ωB97M-V_log10_chance_per_collision": [-18.8, -15.6, -13.6, -12.1], "ωB97M-V_limited_at_300_°C_by": "a saddle", "ωB97M-V_tunnelling_factor_at_the_highest_saddle": [1.0, 1.0, 1.0, 1.0]}, "run_times": ["search over shapes, conformers and spins, with the learned potential OrbMol-v2, 4 runs (5 to 10 atoms): 10 to 28 s each on 4 vCPUs (AMD EPYC, Intel Xeon).", "ωB97X-D3(BJ) relaxations and vibrations, and single points in four functionals, in PySCF, 4 runs (5 to 10 atoms): 24 to 141 s each on 4 vCPUs (AMD EPYC).", "search for a reaction's path, with the learned potential OrbMol-v2, 2 runs (15 atoms): 298 to 795 s each on 16 vCPUs (AMD EPYC).", "ωB97X-D3(BJ) saddle search and vibrations, and single points in four functionals, in PySCF (15 atoms): 578 s on 8 vCPUs (AMD EPYC).", "ωB97X-D3(BJ) relaxation of a complex, its vibrations, and single points in four functionals, in PySCF (15 atoms): 656 s on 8 vCPUs (AMD EPYC).", "CCSD(T) in a triple-zeta basis, and MP2 in that and a quadruple-zeta one, in PySCF (15 atoms): 948 s on 16 vCPUs (AMD EPYC).", "CCSD(T) in a triple-zeta basis, and MP2 in that and a quadruple-zeta one, in PySCF, 3 runs (5 to 10 atoms): 41 to 158 s each on 4 vCPUs (AMD EPYC).", "CCSD(T) in a triple-zeta basis, and MP2 in that and a quadruple-zeta one, in PySCF (10 atoms): 167 s on 8 vCPUs (AMD EPYC)."]}